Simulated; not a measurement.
{"formula": "Ba3LuSb3", "space_group": "C2/c", "property": "Bader charges", "method": {"name": "r²SCAN+rVV10, with Bader's analysis of the density", "program": "our DFT code", "known_error": "In our tests on over 100 crystals, our DFT code's and VASP's mean charges of an element differed by 0.01 e in the median, and by about 0.3 e at most, in perchlorates, where our DFT code's match a calculation with all the electrons."}, "notes": ["A Bader charge is not an oxidation state: in a salt it's usually smaller, and in an alloy it also counts how the atoms share the space.", "Our own script averages the atoms' charges, and gives any maximum of the density on a bond between two like atoms of a non-metal or metalloid to those atoms.", "The values leave out spin–orbit coupling."], "caution": "The crystal's structure or ground state is in some doubt; see the notes after the results.", "structure": {"cell": {"a": 10.564, "b": 13.487, "c": 8.564, "beta": 119.68}, "sites": [["Ba", "4a", 0, 0, 0], ["Ba", "8f", 0.1663, 0.2935, 0.1967], ["Lu", "4e", 0, 0.5591, 0.25], ["Sb", "4e", 0, 0.7847, 0.25], ["Sb", "8f", 0.1987, 0.4341, 0.5699]], "relaxed_in": "r²SCAN+rVV10", "starting_structure": "a guess, made by putting other elements into another crystal's structure, and relaxing or resizing it with learned potentials"}, "values": {"mean_charges_e": {"Ba": 1.26, "Lu": 1.61, "Sb": -1.8}, "mean_basin_volumes_Å3": {"Ba": 30.8, "Lu": 18.6, "Sb": 51.4}}, "ground_state": {"method": "r²SCAN+rVV10", "program": "our DFT code", "energy_above_hull_meV_per_atom": 0, "magnetic_order": "none"}, "notes_on_the_results": {"notes": ["The remaining notes are on the crystal's structure and ground state.", "In r²SCAN+rVV10, a gap as narrow as this crystal's is often half the real one, or less."]}, "run_times": {"this_property": ["Our DFT code, r²SCAN+rVV10 single point with Bader charges (14 atoms, 80 k-points): 44 s on 16 vCPUs (Intel Xeon)."]}}